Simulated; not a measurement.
{"property": "migration barrier, by several methods", "host": "Sc2O3", "host_structure": "bixbyite", "defect": "vacancy of Sc", "charge": -3, "unpaired_electrons": 0, "definition": "One hop of an atom of Sc into the fully charged vacancy, over the second shortest distance between two sites of that element (in r²SCAN's perfect crystal, 3.26 Å), counted from the lower of its two ends. It had one elastic band, and no other path or form was sought, so it needn't be the barrier to long-range diffusion. That charge needn't be the stable one. That element also has another sort of site, where the vacancy's energy isn't compared here.", "in_every_method": "The structures are r²SCAN's, in fixed supercells on the host's r²SCAN lattice, and the other methods' values are at those. A method shares the doubts of those that it builds on. There is no zero-point, thermal or spin–orbit term, and the two functionals have no added dispersion term. The supercells have no spin polarisation. A charged cell has a uniform background, and no correction, which would nearly cancel in a barrier.", "check_against_measurements": "The measured barriers were in cubic halides, LiH, MgO and SrTiO₃, and all but one were under 1 eV, so they say little of other oxides, nitrides or higher charges, whose errors may be several times as large.", "methods": [{"method": "r²SCAN", "program": "dft", "how": "Plane-wave PAW DFT at 520 eV, in 320 sites. The structures were relaxed with Γ alone, and the value is from single points with one mean-value k-point.", "known_error": "It missed 18 measured barriers of vacancies in simple salts and oxides by 0.10 eV on average (at worst 0.34 too low).", "barrier_eV": 2.68, "energies_of_the_band's_images_as_relaxed_eV": [0.0, 0.92, 2.68, 2.27, 2.04, 0.47, 0.0]}, {"method": "HSE06", "program": "dft", "how": "r²SCAN's value, plus the change from r²SCAN to HSE06 in self-consistent single points, in 80 sites at 520 eV with 2×2×2 k-points.", "known_error": "It missed 18 measured barriers of vacancies in simple salts and oxides by 0.12 eV on average (at worst 0.38 too low).", "barrier_eV": 2.66}, {"method": "RPA+ on r²SCAN's orbitals", "program": "dft", "how": "r²SCAN's value, plus the change from r²SCAN to exact exchange with random-phase correlation and a local short-range correction, evaluated once on r²SCAN's orbitals. That is for the whole cell of 80 sites at 500 eV, without the cores' correlation, at the one k-point (½, ½, 0).", "known_error": "It missed 18 measured barriers of vacancies in simple salts and oxides by 0.09 eV on average (at worst 0.33 too low). Another k-point moved its change by up to 0.24 eV in a test with a small gap, and by 0.03 or less in four others.", "barrier_eV": 2.84, "each_run_with_its_scf": ["14.2 minutes on 32 vCPUs, with 19 GiB", "15.0 minutes on 32 vCPUs, with 19 GiB"]}, {"method": "RPA+ on HSE06's orbitals", "program": "dft", "how": "HSE06's value, plus the change from HSE06 to exact exchange with random-phase correlation and a local short-range correction, evaluated once on HSE06's orbitals. That is for the whole cell of 80 sites at 500 eV, without the cores' correlation, at the one k-point (½, ½, 0).", "known_error": "It missed 18 measured barriers of vacancies in simple salts and oxides by 0.09 eV on average (at worst 0.34 too low). Other k-points moved its change by up to 0.05 eV in five hops in Si and Ge.", "barrier_eV": 2.85, "each_run_with_its_scf": ["19.3 minutes on 32 vCPUs, with 22 GiB", "16.6 minutes on 32 vCPUs, with 22 GiB"]}, {"method": "CCSD(T) embedded in RPA+", "program": "dft", "how": "The value in RPA+ on HSE06's orbitals, plus the change when coupled cluster with singles, doubles and perturbative triples replaces it for 64 electrons on and around 1 Sc and 7 O, in the same cell and at the same k-point. It keeps about 8 to 11 virtual natural orbitals for each occupied one, with an MP2 correction for more. The rest of the crystal stays in RPA+.", "known_error": "It missed 18 measured barriers of vacancies in simple salts and oxides by 0.09 eV on average (at worst 0.34 too low). A larger region or more virtual orbitals moved it by up to 0.03 eV in five simple closed-shell hops.", "barrier_eV": 2.89, "each_run_with_its_scf_and_rpa": ["53.7 minutes on 32 vCPUs, with 39 GiB", "51.5 minutes on 32 vCPUs, with 39 GiB"]}], "warnings_in_those_runs": {"correlation_precision": "With these settings, the correlated method runs partly below double precision."}, "structures": {"about": "r²SCAN's places in the smaller cell, in Å, of the atoms near the change, at the minimum and then at the saddle, where like atoms are paired by nearness. A star marks CCSD(T)'s region.", "unit_cell_ang": [[-4.918, 4.918, 4.918], [4.918, -4.918, 4.918], [4.918, 4.918, -4.918]], "supercell_ang": [[0.0, 9.835, 0.0], [9.835, 0.0, 0.0], [0.0, 0.0, -9.835]], "atoms": ["Sc* 0.00 0.00 0.00 → 1.24 -0.32 -0.11", "O* 0.85 -0.78 -1.64 → 0.91 -0.84 -1.89", "O* 0.97 -1.18 1.37 → 1.08 -1.26 1.53", "O* 1.47 1.36 0.70 → 1.61 1.39 0.83", "O* -1.62 -1.25 0.70 → -1.67 -1.35 0.79", "O* -1.17 1.03 -1.52 → -1.17 1.05 -1.57", "O* -1.22 1.44 1.16 → -1.29 1.55 1.23", "O* 3.93 -0.78 0.91 → 3.65 -0.73 0.83", "Sc 2.42 0.01 2.03 → 2.46 0.06 2.34", "O 3.32 1.36 -1.42 → 3.17 1.27 -1.43", "Sc 2.37 0.01 -2.76 → 2.45 -0.03 -2.99", "Sc -0.41 -2.38 2.09 → -0.46 -2.39 2.10", "Sc 0.30 2.49 2.10 → 0.27 2.47 2.08", "Sc -2.53 0.05 2.08 → -2.45 0.04 2.02"]}, "run_times": ["r²SCAN relaxation of the crystal, in the DFT code (40 atoms): 24 s on 16 vCPUs (AMD EPYC).", "r²SCAN relaxation, in the DFT code, 4 runs (79 to 319 atoms): 16 to 88 s each on 16 vCPUs (AMD EPYC).", "r²SCAN elastic band, in the DFT code, 2 runs (79 to 319 atoms): 50 to 288 s each on 32 vCPUs (AMD EPYC).", "r²SCAN single point, in the DFT code, 4 runs (79 to 319 atoms): 19 to 107 s each on 16 vCPUs (AMD EPYC).", "HSE06 single point, in the DFT code, 2 runs (79 atoms): 84 to 87 s each on 16 vCPUs (AMD EPYC).", "RPA+ single point on r²SCAN's orbitals, in the DFT code, 2 runs (79 atoms): 851 to 902 s each on 32 vCPUs (AMD EPYC).", "RPA+ single point on HSE06's orbitals, in the DFT code, 2 runs (79 atoms): 994 to 1,159 s each on 32 vCPUs (AMD EPYC).", "CCSD(T) within RPA+ single point on HSE06's orbitals, in the DFT code, 2 runs (79 atoms): 3,090 to 3,222 s each on 32 vCPUs (AMD EPYC)."]}